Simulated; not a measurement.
{"series": "Pairs of a vacancy of O with a defect on a site of Y in bixbyite Y2O3, at the charge -1", "what_changes": "the partner", "about": "These values are gathered from the members' own records, and the series may have further members that aren't given here. A pair of members is compared in the methods that have both. The methods disagree on it if two put it in opposite orders, each by more than any stated margin, and it's otherwise too close to tell if one is within that margin. Signs are counted likewise. A percentage is null where the mean size is within the margin. Agreement between methods doesn't show that they're right.", "quantities": [{"quantity": "the relaxation volume with the Fermi level tied to the valence band's edge, in Å³", "methods_and_checks": ["Plane-wave PAW DFT, from supercells' stresses, with each method on its own lattice. Against measurements, and as a share of their mean size, HSE06 missed the volumes of 12 dopants in Si, Ge, GaAs and diamond by 20% on average, the pressure shifts of 16 levels in Si, Ge, GaAs and InP by 19%, and the traceless dipoles of 6 defects in Si and diamond by 26%, with every clear sign right. Most of those levels' shifts are largely the band's own. No other host was checked, and so no oxide or nitride."], "members": [{"member": "Ca on a site of Y", "HSE06": 4.5, "DD-r²SCAN": 4.4, "r²SCAN": 4.2}, {"member": "Ge on a site of Y", "HSE06": 2.6, "DD-r²SCAN": 2.1, "r²SCAN": 2.2}, {"member": "Hf on a site of Y", "HSE06": 0.1, "DD-r²SCAN": -0.2, "HSEsol": -0.3}, {"member": "Zr on a site of Y", "HSE06": 0.5, "HSEsol": 0.2}, {"member": "a vacancy of Y", "HSE06": 7.5, "DD-r²SCAN": 7.1, "r²SCAN": 7.0}], "agreement": {"margin": 0.7, "all methods": {"on_each_member's_sign": {"agree": 3, "disagree": 0, "too_close_to_tell": 2}, "on_each_pair's_order": {"agree": 6, "disagree": 0, "too_close_to_tell": 1}}, "DD-r²SCAN against HSE06": {"on_each_member's_sign": {"agree": 3, "disagree": 0, "too_close_to_tell": 1}, "on_each_pair's_order": {"agree": 6, "disagree": 0}, "mean_difference": -0.325, "mean_absolute_difference_as_percent_of_the_mean_size": 8.8, "mean_absolute_difference_in_changes_between_members_as_percent_of_their_mean_size": 5.4}, "r²SCAN against HSE06": {"on_each_member's_sign": {"agree": 3, "disagree": 0}, "on_each_pair's_order": {"agree": 3, "disagree": 0}, "mean_difference": -0.4, "mean_absolute_difference_as_percent_of_the_mean_size": 8.2, "mean_absolute_difference_in_changes_between_members_as_percent_of_their_mean_size": 4.1}, "HSEsol against HSE06": {"on_each_member's_sign": {"agree": 0, "disagree": 0, "too_close_to_tell": 2}, "on_each_pair's_order": {"agree": 0, "disagree": 0, "too_close_to_tell": 1}, "mean_difference": -0.35, "mean_absolute_difference_as_percent_of_the_mean_size": null, "mean_absolute_difference_in_changes_between_members_as_percent_of_their_mean_size": null}}}]}